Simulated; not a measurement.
{"title": "Diffusion of Zn through TiSi₂, as an interstitial", "series": ["Guests in TiSi₂, between the sites", "Zn in silicides, between the sites"], "method": "Plane-wave PAW DFT in our DFT code, in a neutral periodic cell of the ideal crystal, of fixed size, at 0 K, with no zero-point energy or spin–orbit coupling. The learned potential PET-OMat-S 1.0 proposed starting structures, and gives none of the values. r²SCAN relaxed them with quicker settings: a 2×2×2 k-mesh, a smearing of 0.2 eV, coarser grids, larger cores for a host's late metals, and plane waves that fade out around 390 eV. r²SCAN's energies are single points at those structures, on a 6×6×5 mesh (interpolated from a coarser one) with that cutoff at 390 eV and a search for lower electronic and magnetic states, and are extrapolated from a smearing of 0.1 eV to none. PBEsol, RPBE and optB86b-vdW gave single points on the coarse mesh, with spin only where r²SCAN has moments and with those structures stretched to each one's own lattice, and take r²SCAN's correction for the mesh.", "search": "The potential found 12 forms and tried 58 paths between them. r²SCAN then made 14 relaxations, screened the saddles that could matter by single points, and made 6 climbing-image elastic bands, from bent starts. No saddle's vibrations were calculated. The search lets the guest push out a host atom that stays near, but adds no other defect to the ideal crystal. This is diffusion through the perfect lattice, while in a real film grain boundaries are often much faster.", "definitions": "The migration barrier is the highest saddle of the lowest path found on which the guest can travel without end, over the defect's lowest form. The highest saddle over the guest's own element is the solution energy plus the barrier. The guest comes from hexagonal close-packed Zn. A relaxation volume is by how much the defect would swell the crystal at a fixed shape (which the bulk modulus also assumes), and directions are on the conventional cell's three axes.", "known_errors": "Interstitials' barriers in compounds haven't been checked against measurements. In tests, a final mesh 1.6 times as dense moved 9 barriers by 0.01 eV on average (0.4% of their size, and 0.03 eV at most), and 21 vacancies' formation energies by 0.03 eV on average (1.4% of their size, and 0.13 eV at most). Cells of twice the size moved 14 barriers by 0.09 eV on average (3.0% of their size, and 0.39 eV at most), and 12 vacancies' formation energies by 0.07 eV on average (2.3% of their size, and 0.29 eV at most). VASP in our DFT code's place moved 7 barriers by 0.01 eV on average (0.3% of their size, and 0.02 eV at most), and 4 vacancies' formation energies by 0.01 eV on average (0.3% of their size, and 0.02 eV at most). The search can miss a lower path or form. Of 53 routes that a test searched again, twice as hard and with other potentials, 4 ended with a saddle or a resting form over 0.1 eV lower, and 2 with one that much higher, by up to 23% of the barrier. ", "host": {"name": "TiSi₂", "structure": "the C54 phase", "space_group": "Fddd (70)", "r²SCAN lattice constants, Å": [4.779, 8.227, 8.523], "r²SCAN bulk modulus, GPa": 151, "supercell": "96 sites, at least 11.85 Å from their images", "formation energy, eV per atom": {"r²SCAN": -0.53, "PBEsol": -0.67, "RPBE": -0.52, "optB86b-vdW": -0.55}, "r²SCAN mean Bader charges, e": {"Ti": 1.25, "Si": -0.62}, "r²SCAN chemical potentials, in eV from the pure elements'": {"Ti-rich": {"Ti": 0.0, "Si": -0.79}, "Si-rich": {"Ti": -1.59, "Si": 0.0}}}, "values": {"migration barrier, eV": {"r²SCAN": 0.54, "PBEsol": 0.52, "RPBE": 0.42, "optB86b-vdW": 0.48}, "solution energy, eV": {"r²SCAN": 2.7, "PBEsol": 2.85, "RPBE": 2.84, "optB86b-vdW": 2.73}, "highest saddle over the guest's own element, eV": {"r²SCAN": 3.24, "PBEsol": 3.38, "RPBE": 3.26, "optB86b-vdW": 3.21}, "directions": "That barrier is for travel along [1 1 0] or any equivalent.", "migration barrier in all three dimensions, eV": {"r²SCAN": 0.91, "PBEsol": 0.91, "RPBE": 0.76, "optB86b-vdW": 0.83}, "agreement": "r²SCAN, PBEsol, RPBE and optB86b-vdW put the migration barrier from 0.42 to 0.54 eV, a spread of 22% of r²SCAN's value."}, "rates": {"about": "Each is log₁₀ of a rate in s⁻¹, as ν exp(−E/kT) with that functional's energy. ν is 2.6 THz, the frequency in a sine-shaped well of the limiting hop's r²SCAN height, length and mass. That leaves out the entropy and the number of equivalent hops, which can add two or more decades, and an error of 0.1 eV is 0.75 decades at 400 °C.", "one interstitial's passages over the highest saddle": {"100 °C": {"r²SCAN": 5.1, "PBEsol": 5.3, "RPBE": 6.7, "optB86b-vdW": 5.9}, "400 °C": {"r²SCAN": 8.4, "PBEsol": 8.5, "RPBE": 9.3, "optB86b-vdW": 8.8}, "800 °C": {"r²SCAN": 9.9, "PBEsol": 10.0, "RPBE": 10.4, "optB86b-vdW": 10.2}}}, "the lowest form, in r²SCAN": {"form": "The guest lies off the sites, 1.61 Å from the nearest.", "guest's nearest atoms' distances, Å": {"Si": [2.18, 2.18, 2.24, 2.24], "Ti": [2.59, 2.59, 2.74, 2.74]}, "guest's Bader charge, e": -0.87, "guest's Bader volume, Å³": 14.0, "guest's moment, μB": 0.0, "relaxation volume, Å³": 19.9, "atoms around the guest (x y z from it, Å)": "Si 1.75 0.57 1.17; Si -1.76 -0.55 1.17; Si 0.16 -1.64 -1.52; Si -0.14 1.64 -1.52; Ti 1.25 -2.12 0.80; Ti -1.24 2.13 0.80; Ti -2.40 0.01 -1.31; Ti 2.41 -0.01 -1.31; Ti 0.00 0.00 2.93"}, "the highest saddle, in r²SCAN": {"on a hop in which": "the guest moves 2.42 Å", "guest's nearest atoms' distances, Å": {"Si": [2.21, 2.25, 2.26, 2.52], "Ti": [2.48, 2.64, 2.68]}, "guest's moment, μB": 0.0, "relaxation volume, Å³": 20.4, "atoms around the guest (x y z from it, Å)": "Si 1.06 -1.53 -1.19; Si -1.30 -0.28 1.82; Si 0.10 2.16 -0.63; Ti -2.37 0.53 -0.50; Si 1.40 1.23 1.69; Ti 1.35 -1.60 1.61; Ti 2.58 0.49 -0.52; Si -1.06 1.17 -2.64; Ti -1.06 2.50 1.61; Si 1.47 0.02 -2.83; Si -2.23 -2.25 -0.50; Ti -1.05 -1.57 -2.64; Si -1.05 -2.92 1.60"}, "path": {"about": "Energies here are r²SCAN's with the quicker settings, over form A, which is the lowest with the final ones. These hops can be repeated without end, and each round advances the guest by 2.38 Å along [1 1 0] on average.", "forms": {"A": {"energy, eV": 0.0, "form": "The guest lies off the sites, 1.61 Å from the nearest."}}, "hops": [{"from": "A", "to": "A", "in which": "the guest moves 2.42 Å", "top, eV": 0.55}]}, "run_times": ["r²SCAN relaxation of the perfect supercell, in our DFT code (96 atoms): 31 s on 16 vCPUs (AMD EPYC).", "r²SCAN single points at the full cutoff, on the fine mesh with a search for lower electronic states, and on the coarse mesh, in our DFT code, 4 runs (96 to 97 atoms): 280 to 409 s each on 16 vCPUs (AMD EPYC, Intel Xeon).", "single points in PBEsol, RPBE, optB86b-vdW, in our DFT code, 2 runs (96 to 97 atoms): 50 to 148 s each on 8 vCPUs (AMD EPYC).", "relaxations of a reference crystal or molecule in each functional, in our DFT code, 8 runs (2 to 8 atoms): 5 to 85 s each on 8 vCPUs (AMD EPYC).", "a search for forms and paths with the learned potential PET-OMat-S 1.0, which only proposes structures (97 atoms): 401 s on 8 vCPUs (Intel Xeon).", "a stretch of the search for the lowest path, which is many r²SCAN relaxations and elastic bands, in our DFT code (97 atoms): 1,576 s on 16 vCPUs (AMD EPYC)."]}